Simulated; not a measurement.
{"formula": "Ru2OF5", "space_group": "P3_121", "property": "effective masses", "method": {"name": "r²SCAN without spin–orbit coupling or phonons, as the bare bands' conductivity masses, averaged over each edge's carriers at 300 K", "program": "The DFT code and BoltzTraP2 26.3.1"}, "notes": ["A carrier's mass is the harmonic mean over directions.", "The distance to the next band is the least at one k-point, among the states within 0.1 eV of the edge.", "The masses are averaged over magnetic domains.", "A density-of-states mass is that of one band with both spins which would hold as many carriers.", "The moments are held in their order, which a real crystal may have lost at 300 K. Another order, even of nearly the same energy, can halve or double a heavy mass.", "Coordinates of k are in the reciprocal axes of the conventional cell.", "The remaining notes are on the crystal's structure and ground state.", "r²SCAN can choose the wrong magnetic order, or give one to a crystal that really has none."], "caution": "Some of these results are doubtful; see the notes after them.", "values": {"electron_mass_mₑ": 11, "electron_masses_by_direction_mₑ": {"in the ab plane": 11, "along c": 12}, "electron_density_of_states_mass_mₑ": 5.5, "effective_density_of_conduction_states_at_300_K_per_cm3": 3.2e+20, "conduction_bottom_at": "A", "distance_to_the_next_conduction_band_of_its_spin_eV": 0.01, "distance_to_the_conduction_bottom_of_the_other_spin_eV": 0.02, "hole_mass_mₑ": 9.4, "hole_masses_by_direction_mₑ": {"in the ab plane": 17, "along c": 4.9}, "hole_density_of_states_mass_mₑ": 7.2, "effective_density_of_valence_states_at_300_K_per_cm3": 4.8e+20, "valence_top_at": "near k = (0.31, 0.07, 0.14)", "distance_to_the_next_valence_band_of_its_spin_eV": 0.03, "distance_to_the_valence_top_of_the_other_spin_eV": 0.05}, "structure": {"cell": {"a": 4.938, "c": 13.73}, "sites": [["Ru", "6c", 0.0181, 0.3255, 0.921], ["O", "3a", 0.9439, 0, "1/3"], ["F", "3b", 0.6938, 0, "5/6"], ["F", "6c", 0.0025, 0.6522, 0.4976], ["F", "6c", 0.3091, 0.6524, 0.3307]], "relaxed_in": "r²SCAN", "starting_structure": "a guess, made by putting other elements into another crystal's structure, and relaxing or resizing it with learned potentials"}, "ground_state": {"method": "r²SCAN", "program": "dft", "energy_above_hull_meV_per_atom": 0, "magnetic_order": "ferrimagnetic"}, "notes_on_the_results": {"notes": ["HSE06 puts the conduction bottom at M, so the electrons' masses may differ from these.", "HSE06 puts the valence top near k = (0.23, 0.17, 0.5), so the holes' masses may differ from these.", "The gap of these bands, 0.60 eV, is well under HSE06's, 1.72, so their edges may be other states than the real ones, or have other shapes.", "The remaining notes are on the crystal's structure and ground state.", "In its magnetic order, a distortion shifts atoms by up to 0.02 Å, which is averaged out in the structure that is given.", "Without a U, the gap in r²SCAN of a compound with moments on an open d shell can be several times too narrow.", "The ground state leaves out spin–orbit coupling, which is strong on Ru, and can change or remove the moments, and with them the order and any gap."], "on_the_method": {"known_error": "We have no test on magnets or on bands as narrow as its electrons' and holes', whose masses depend strongly on the functional, and whose real carriers often hop as small polarons."}}, "run_times": {"this_property": ["r²SCAN single point with band energies, 6 runs (24 atoms, 160 k-points, spin-polarised): from 65 s (bands at 1 k-point) to 3.2 min (bands at 320 k-points) on 16 vCPUs (AMD EPYC), summing to 12 min.", "BoltzTraP2, band interpolation and Boltzmann transport (24 atoms, 19 bands, 411 irreducible k-points): 14 s on 4 vCPUs (AMD EPYC).", "Together these used 3.3 vCPU-hours."]}}